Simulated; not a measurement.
{"series": "Ordered monolayers: R = octadecyl; bare wurtzite ZnO(10-10); 2.39 molecules per nm²", "what_changes": "the head", "about": "These values are gathered from the members' own records, and the series may have further members that aren't given here. A pair of members is compared in the methods that have both. The methods disagree on it if two put it in opposite orders, each by more than any stated margin, and it's otherwise too close to tell if one is within that margin. Signs are counted likewise. A percentage is null where the mean size is within the margin. Agreement between methods doesn't show that they're right.", "quantities": [{"quantity": "the energy of the equation, per molecule, in eV", "methods_and_checks": ["Plane-wave PAW DFT in VASP 6.6.1, at 0 K with no vibrations. rev-vdW-DF2 relaxed the structures, and r²SCAN+rVV10, optB88-vdW and BEEF-vdW are single points on those. These calculations missed our marks against measured monolayers, as their changes of work function are off by 69 to 87%, mostly too negative, and their energies are unchecked. A second, harder search of 55 random layers found a packing over 0.1 eV lower for 3 of them, by up to 0.3 eV (16%). It moved their changes of work function, which depend strongly on the packing, by about 0.14 eV (12%) on average, and by up to 1.6 eV."], "members": [{"member": "R–PO(OH)₂ → RPO₃H* + H*", "note": "Protons moved as it relaxed. In each cell the molecules have given 3 to the face, where by the equation they give 2. The values are of the relaxed structure.", "rev-vdW-DF2": -4.57, "r²SCAN+rVV10": -4.83, "optB88-vdW": -5.28, "BEEF-vdW": -4.15}, {"member": "R–SO₃H → RSO₃* + H*", "rev-vdW-DF2": -4.08, "r²SCAN+rVV10": -4.36, "optB88-vdW": -4.82, "BEEF-vdW": -3.77}], "agreement": {"margin": 0.1, "all methods": {"on_each_member's_sign": {"agree": 2, "disagree": 0}, "on_each_pair's_order": {"agree": 1, "disagree": 0}}, "r²SCAN+rVV10 against rev-vdW-DF2": {"on_each_member's_sign": {"agree": 2, "disagree": 0}, "on_each_pair's_order": {"agree": 1, "disagree": 0}, "mean_difference": -0.27, "mean_absolute_difference_as_percent_of_the_mean_size": 6.2, "mean_absolute_difference_in_changes_between_members_as_percent_of_their_mean_size": 4.1}, "optB88-vdW against rev-vdW-DF2": {"on_each_member's_sign": {"agree": 2, "disagree": 0}, "on_each_pair's_order": {"agree": 1, "disagree": 0}, "mean_difference": -0.725, "mean_absolute_difference_as_percent_of_the_mean_size": 16.8, "mean_absolute_difference_in_changes_between_members_as_percent_of_their_mean_size": 6.1}, "BEEF-vdW against rev-vdW-DF2": {"on_each_member's_sign": {"agree": 2, "disagree": 0}, "on_each_pair's_order": {"agree": 1, "disagree": 0}, "mean_difference": 0.365, "mean_absolute_difference_as_percent_of_the_mean_size": 8.4, "mean_absolute_difference_in_changes_between_members_as_percent_of_their_mean_size": 22.4}}}, {"quantity": "the change of work function, in eV", "methods_and_checks": ["Plane-wave PAW DFT in VASP 6.6.1, at 0 K with no vibrations. rev-vdW-DF2 relaxed the structures, and r²SCAN+rVV10, optB88-vdW and BEEF-vdW are single points on those. These calculations missed our marks against measured monolayers, as their changes of work function are off by 69 to 87%, mostly too negative, and their energies are unchecked. A second, harder search of 55 random layers found a packing over 0.1 eV lower for 3 of them, by up to 0.3 eV (16%). It moved their changes of work function, which depend strongly on the packing, by about 0.14 eV (12%) on average, and by up to 1.6 eV."], "members": [{"member": "R–PO(OH)₂ → RPO₃H* + H*", "note": "Protons moved as it relaxed. In each cell the molecules have given 3 to the face, where by the equation they give 2. The values are of the relaxed structure.", "rev-vdW-DF2": -0.36, "r²SCAN+rVV10": -0.26, "optB88-vdW": -0.35, "BEEF-vdW": -0.24}, {"member": "R–SO₃H → RSO₃* + H*", "rev-vdW-DF2": -0.25, "r²SCAN+rVV10": -0.19, "optB88-vdW": -0.25, "BEEF-vdW": -0.17}], "agreement": {"margin": 0.3, "all methods": {"on_each_member's_sign": {"agree": 0, "disagree": 0, "too_close_to_tell": 2}, "on_each_pair's_order": {"agree": 0, "disagree": 0, "too_close_to_tell": 1}}, "r²SCAN+rVV10 against rev-vdW-DF2": {"on_each_member's_sign": {"agree": 0, "disagree": 0, "too_close_to_tell": 2}, "on_each_pair's_order": {"agree": 0, "disagree": 0, "too_close_to_tell": 1}, "mean_difference": 0.08, "mean_absolute_difference_as_percent_of_the_mean_size": 26.2, "mean_absolute_difference_in_changes_between_members_as_percent_of_their_mean_size": null}, "optB88-vdW against rev-vdW-DF2": {"on_each_member's_sign": {"agree": 1, "disagree": 0, "too_close_to_tell": 1}, "on_each_pair's_order": {"agree": 0, "disagree": 0, "too_close_to_tell": 1}, "mean_difference": 0.005, "mean_absolute_difference_as_percent_of_the_mean_size": 1.6, "mean_absolute_difference_in_changes_between_members_as_percent_of_their_mean_size": null}, "BEEF-vdW against rev-vdW-DF2": {"on_each_member's_sign": {"agree": 0, "disagree": 0, "too_close_to_tell": 2}, "on_each_pair's_order": {"agree": 0, "disagree": 0, "too_close_to_tell": 1}, "mean_difference": 0.1, "mean_absolute_difference_as_percent_of_the_mean_size": 32.8, "mean_absolute_difference_in_changes_between_members_as_percent_of_their_mean_size": null}}}]}